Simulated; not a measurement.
{"formula": "Nb6Ir7Al16", "space_group": "Fm-3m", "property": "plasma frequency and Fermi velocity", "method": {"name": "r²SCAN", "program": "The DFT code and BoltzTraP2 26.3.1", "known_error": "In our tests on 28 metals, its plasma frequencies missed the measured ones by 13% in the median and were mostly too high, most of all in the magnets Fe and FeSn, at 1.7 and 2.6 times the measured."}, "notes": ["BoltzTraP2 interpolated the bands from 56 irreducible k-points. The sums over the Fermi surface are at 300 K, without spin–orbit coupling. The plasma frequency is Drude's, unscreened. All electrons are taken to have one mean free path λ, which isn't calculated. Correlations that make electrons heavier are left out."], "values": {"plasma_frequency_eV": 2.97, "rms_fermi_velocity_1e5_m_per_s": 3.5, "resistivity_times_mean_free_path_1e-16_ohm_m2": 21.3}, "structure": {"cell": {"a": 12.074}, "sites": [["Nb", "24e", 0.3167, 0, 0], ["Ir", "4a", 0, 0, 0], ["Ir", "24d", 0, 0.25, 0.25], ["Al", "32f", 0.1198, 0.1198, 0.1198], ["Al", "32f", 0.3377, 0.3377, 0.3377]], "relaxed_in": "r²SCAN", "starting_structure": "a guess, made by putting other elements into another crystal's structure, and relaxing or resizing it with learned potentials"}, "ground_state": {"method": "r²SCAN", "program": "dft", "energy_above_hull_meV_per_atom": 0, "magnetic_order": "none"}, "notes_on_the_results": {"notes": ["On their own k-mesh, these sums have 0.42 states per eV and atom at the Fermi level."]}, "run_times": {"this_property": ["r²SCAN single point with band energies, 5 runs (29 atoms, 5×5×5 k-mesh): from 9 s (bands at 16 k-points) to 66 s (bands at 320 k-points) on 16 vCPUs, summing to 2.8 min.", "BoltzTraP2, band interpolation and Boltzmann transport, 3 runs (29 atoms, 6 bands): from 3 s (16 irreducible k-points) to 4 s (56 irreducible k-points) on 4 vCPUs (Intel Xeon), summing to 10 s.", "Together these used 45 vCPU-minutes."]}}